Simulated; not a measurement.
{"material": "F-43m BeS(110) on Fm-3m GeTe(110)", "family": "junctions of semiconductors and insulators", "design": {"substrate": "GeTe Fm-3m", "film": "BeS", "fit": 1}, "method": "One abrupt interface between two stoichiometric slabs in vacuum, at 0 K, with the film strained to the substrate. Indices are on the axes of each space group's standard setting. Each crystal was relaxed beforehand in r²SCAN+rVV10 in VASP. The learned potential PET-MAD ranked its faces and endings, and with D3 chose the arrangement, and but for magnetic metals and some other magnets set the film's thinning and inner displacements and each slab's far face, which DFT holds as they are. r²SCAN+rVV10 in our DFT code (PAW, 480 eV, dipole correction) relaxed up to 6 Å on each side of the interface, and the same atoms of each slab alone, for up to three pairs of endings. The values are those of the pair with the highest work of separation less the cost of its two cuts, which is the potential's less what the bare slabs gain in DFT. Band edges are those of the unstrained bulk crystals in HSE06, plus any spin–orbit shift from r²SCAN in VASP, lined up by the atoms' potentials in each slab's middle, and followed to the interface along any field there.", "check_against_measurements": {"summary": "The valence offsets were compared with published measurements on 103 pairs, whatever face was measured, and the conduction offsets on 40, many of them derived from measured gaps. They were 0.91 and 0.93 eV off (root mean square). Half of the valence offsets were within 0.38 eV, but 19 missed by over 1 eV, and the worst by 3.9 eV. Sorted afterwards, those with a face that is said to be made neutral by a partly filled plane, or with a warning of a field, did no better than predicting no change, and those with a gap of over 6 eV were about 1.2 eV off. The work and the dipole are unchecked. About a fifth of the library was added after this comparison: most of its magnets, ordered alloys and semimetals, every crystal of over 24 atoms, and those with Pr, Nd or a noble gas.", "properties": {"valence offset": {"bar": "missed, with a mean error in a change of 0.92 eV, against a bar of 0.35 and 1.76 for predicting no change", "least_change_taken_as_resolved": "0.95 eV"}, "conduction offset": {"bar": "missed, with a mean error in a change of 0.70 eV, against a bar of 0.35 and 1.42 for predicting no change", "least_change_taken_as_resolved": "0.95 eV"}}}, "known_limit": "Our DFT code often warns that a k-mesh, which is shifted off Γ, lacks the crystal's symmetry. For 107 bulk crystals with that warning, the HSE06 gaps were within 0.1 eV of VASP's. Its effect on the slabs is untested.", "warnings": ["Spin–orbit coupling may close or invert GeTe's gap, which these edges don't allow for, so they may be out by a few tenths of an eV.", "Nothing tests how far the two crystals would react in time, or whether this interface could be grown. Other faces, endings or oxygen contents can give very different values."], "substrate": {"formula": "GeTe", "space_group": "Fm-3m", "lattice_lengths_A": [5.945, 5.945, 5.945], "face": "(110)", "cells_in_the_ending": 1, "outer_planes_before_relaxing": "GeTe, GeTe at 2.1 Å", "on_the_relaxed_bare_face": "each element's outermost atom lies at a depth of 0.0 Å for Te and 0.3 Å for Ge", "hse06_gap_eV": 0.28, "r2scan_rvv10_gap_without_spin_orbit_coupling_eV": 0.12, "spin_orbit_coupling_included": true, "bare_ionisation_energy_eV": 4.58, "bare_electron_affinity_eV": 4.3}, "film": {"formula": "BeS", "space_group": "F-43m", "lattice_lengths_A": [4.865, 4.865, 4.865], "face": "(110)", "cells_in_the_ending": 1, "outer_planes_before_relaxing": "BeS, BeS at 1.7 Å", "on_the_relaxed_bare_face": "each element's outermost atom lies at a depth of 0.0 Å for S and 0.5 Å for Be", "note": "The lattice lengths are the unstrained crystal's, and the bare levels the strained film's.", "hse06_gap_eV": 4.08, "r2scan_rvv10_gap_without_spin_orbit_coupling_eV": 3.53, "spin_orbit_coupling_included": false, "bare_ionisation_energy_eV": 7.16, "bare_electron_affinity_eV": 3.09}, "fit": "3 cells of BeS(110) on 2 of GeTe(110), with [1-1-2] along [001], in 50.0 Å² and 110 atoms; the film is strained by −0.2% and −0.2% in the plane and +0.3% along its normal", "values": {"valence_offset_eV": -2.55, "conduction_offset_eV": 1.25, "work_of_separation_J_per_m2": 0.24, "shortest_distance_across_A": 3.34, "interface_dipole_eV": 0.03, "alignment": "straddling (type I), with the lower conduction edge in GeTe and the higher valence edge in GeTe"}, "standard_errors": {}, "definitions": {"valence_offset_eV": "The film's valence edge less the substrate's.", "conduction_offset_eV": "The film's conduction edge less the substrate's.", "work_of_separation_J_per_m2": "The energy to part the interface into two relaxed slabs, with the film still strained.", "shortest_distance_across_A": "The shortest distance between an atom of the substrate and one of the film.", "interface_dipole_eV": "How far joining raises the film's levels against the substrate's, from where a common vacuum level puts them."}, "search": ["the learned potential PET-MAD, with D3's dispersion, relaxed 32 placings, and has a work of separation of 0.30 J/m² for this one", "GeTe ends, before relaxing and in one cell of its face, in GeTe, GeTe at 2.1 Å", "BeS ends, before relaxing and in one cell of its face, in BeS, BeS at 1.7 Å"], "other_endings": [], "bonding": "shortest distance across 3.34 Å (S–Ge, the film's atom first); contacts within 1.17 times their covalent radii and 0.7 Å of both atoms' shortest: none", "structure": {"cell_A": [[0.0, 5.945, 0.0], [-8.407, 0.0, 0.0], [0.0, 0.0, 56.0]], "symbols": "Ge Te Ge Te Ge Te Ge Te Ge Te Ge Te Ge Te Ge Te Ge Te Ge Te Ge Te Ge Te Ge Te Ge Te Ge Te Ge Te Ge Te Ge Te Ge Te Ge Te Ge Te Ge Te Be S Be S Be S Be S Be S Be S Be S Be S Be S Be S Be S Be S Be S Be S Be S Be S Be S Be S Be S Be S Be S Be S Be S Be S Be S Be S Be S Be S Be S Be S Be S Be S Be S", "substrate_atoms": 44, "positions_from_the_learned_potential_A": [[-4.2, 0.17, 7.56], [-4.2, 2.89, 7.27], [-2.1, 3.04, 9.15], [-2.1, 5.88, 9.4], [-4.2, 0.19, 11.68], [-4.2, 2.92, 11.6], [-2.1, 2.97, 13.63], [-2.1, 0.0, 13.63], [-4.2, 0.0, 15.73], [-4.2, 2.97, 15.73], [-2.1, 2.97, 17.84], [-2.1, 0.0, 17.84], [-4.2, 0.0, 19.94], [-4.2, 2.97, 19.94], [-2.1, 2.97, 22.04], [-2.1, 0.0, 22.04], [-4.19, 5.76, 24.03], [-4.2, 3.03, 24.07], [-2.11, 2.88, 26.47], [-2.12, 0.04, 26.3], [-4.21, 5.71, 28.16], [-4.22, 2.98, 28.28], [-8.4, 0.17, 7.56], [-8.4, 2.89, 7.27], [-6.3, 3.04, 9.15], [-6.3, 5.88, 9.4], [-8.41, 0.19, 11.68], [-0.0, 2.92, 11.6], [-6.31, 2.97, 13.63], [-6.31, 0.0, 13.63], [0.0, 0.0, 15.73], [0.0, 2.97, 15.73], [-6.31, 2.97, 17.84], [-6.31, 0.0, 17.84], [0.0, 0.0, 19.94], [0.0, 2.97, 19.94], [-6.31, 2.97, 22.04], [-6.31, 0.0, 22.04], [-0.0, 5.75, 24.01], [-0.01, 3.03, 24.05], [-6.32, 2.9, 26.46], [-6.31, 0.06, 26.3], [-0.0, 5.78, 28.2], [-8.39, 3.07, 28.38], [-3.22, 4.22, 48.24], [-2.36, 2.47, 48.73], [-3.02, 1.52, 46.98], [-2.32, 5.49, 46.92], [-3.03, 4.49, 45.19], [-2.33, 2.51, 45.22], [-3.03, 1.52, 43.5], [-2.33, 5.49, 43.5], [-3.03, 4.5, 41.77], [-2.33, 2.51, 41.77], [-3.03, 1.52, 40.05], [-2.33, 5.49, 40.05], [-3.03, 4.5, 38.32], [-2.33, 2.51, 38.32], [-3.03, 1.52, 36.6], [-2.33, 5.49, 36.6], [-3.02, 4.49, 34.91], [-2.32, 2.51, 34.87], [-3.02, 1.53, 33.13], [-2.32, 5.49, 33.17], [-3.21, 4.22, 31.86], [-2.37, 2.46, 31.37], [-6.03, 0.26, 48.24], [-5.17, 4.45, 48.73], [-5.83, 3.51, 46.98], [-5.13, 1.52, 46.92], [-5.83, 0.53, 45.19], [-5.13, 4.49, 45.22], [-5.83, 3.51, 43.5], [-5.13, 1.52, 43.5], [-5.83, 0.53, 41.77], [-5.13, 4.5, 41.77], [-5.83, 3.51, 40.05], [-5.13, 1.52, 40.05], [-5.83, 0.53, 38.32], [-5.13, 4.5, 38.32], [-5.83, 3.51, 36.6], [-5.13, 1.52, 36.6], [-5.83, 0.53, 34.91], [-5.13, 4.49, 34.87], [-5.83, 3.52, 33.13], [-5.12, 1.54, 33.18], [-6.01, 0.29, 31.86], [-5.16, 4.47, 31.38], [-0.42, 2.24, 48.24], [-7.97, 0.48, 48.73], [-0.22, 5.49, 46.98], [-7.93, 3.51, 46.92], [-0.23, 2.51, 45.19], [-7.93, 0.53, 45.22], [-0.22, 5.49, 43.5], [-7.93, 3.51, 43.5], [-0.22, 2.51, 41.77], [-7.93, 0.53, 41.77], [-0.22, 5.49, 40.05], [-7.93, 3.51, 40.05], [-0.22, 2.51, 38.32], [-7.93, 0.53, 38.32], [-0.22, 5.49, 36.6], [-7.93, 3.51, 36.6], [-0.22, 2.51, 34.9], [-7.93, 0.52, 34.86], [-0.22, 5.48, 33.12], [-7.93, 3.5, 33.15], [-0.4, 2.27, 31.79], [-7.95, 0.49, 31.36]], "relaxed_positions_A": [[-4.2, 0.17, 7.56], [-4.2, 2.89, 7.27], [-2.1, 3.04, 9.15], [-2.1, 5.88, 9.4], [-4.2, 0.19, 11.68], [-4.2, 2.92, 11.6], [-2.1, 2.97, 13.63], [-2.1, 0.0, 13.63], [-4.2, 0.0, 15.73], [-4.2, 2.97, 15.73], [-2.1, 2.97, 17.84], [-2.1, 0.0, 17.84], [-4.2, 0.0, 19.94], [-4.2, 2.97, 19.94], [-2.1, 2.97, 22.04], [-2.1, 0.0, 22.04], [-4.2, 5.73, 24.01], [-4.2, 2.99, 24.11], [-2.1, 2.85, 26.45], [-2.11, 0.0, 26.28], [-4.2, 5.65, 28.13], [-4.21, 2.95, 28.26], [-8.4, 0.17, 7.56], [-8.4, 2.89, 7.27], [-6.3, 3.04, 9.15], [-6.3, 5.88, 9.4], [-8.41, 0.19, 11.68], [-0.0, 2.92, 11.6], [-6.31, 2.97, 13.63], [-6.31, 0.0, 13.63], [0.0, 0.0, 15.73], [0.0, 2.97, 15.73], [-6.31, 2.97, 17.84], [-6.31, 0.0, 17.84], [0.0, 0.0, 19.94], [0.0, 2.97, 19.94], [-6.31, 2.97, 22.04], [-6.31, 0.0, 22.04], [0.0, 5.72, 24.0], [0.0, 2.99, 24.08], [-6.31, 2.86, 26.44], [-6.3, 0.02, 26.29], [-0.01, 5.74, 28.15], [-8.38, 3.04, 28.42], [-3.23, 4.22, 48.27], [-2.37, 2.47, 48.76], [-3.03, 1.53, 47.01], [-2.33, 5.49, 46.95], [-3.03, 4.5, 45.22], [-2.34, 2.51, 45.25], [-3.03, 1.53, 43.52], [-2.33, 5.49, 43.52], [-3.03, 4.5, 41.8], [-2.33, 2.52, 41.8], [-3.03, 1.53, 40.08], [-2.33, 5.49, 40.08], [-3.03, 4.5, 38.35], [-2.33, 2.52, 38.35], [-3.03, 1.53, 36.63], [-2.33, 5.49, 36.63], [-3.03, 4.49, 34.93], [-2.33, 2.51, 34.9], [-3.02, 1.53, 33.14], [-2.33, 5.49, 33.19], [-3.21, 4.24, 31.85], [-2.37, 2.47, 31.4], [-6.03, 0.26, 48.27], [-5.17, 4.45, 48.76], [-5.83, 3.51, 47.01], [-5.13, 1.53, 46.95], [-5.84, 0.53, 45.22], [-5.14, 4.49, 45.25], [-5.83, 3.51, 43.52], [-5.13, 1.53, 43.52], [-5.83, 0.54, 41.8], [-5.13, 4.5, 41.8], [-5.83, 3.51, 40.08], [-5.13, 1.53, 40.08], [-5.83, 0.54, 38.35], [-5.13, 4.5, 38.35], [-5.83, 3.51, 36.63], [-5.13, 1.53, 36.63], [-5.84, 0.53, 34.93], [-5.14, 4.49, 34.9], [-5.84, 3.52, 33.15], [-5.13, 1.54, 33.2], [-6.0, 0.3, 31.85], [-5.17, 4.47, 31.41], [-0.43, 2.24, 48.27], [-7.97, 0.49, 48.76], [-0.23, 5.49, 47.01], [-7.93, 3.51, 46.95], [-0.23, 2.51, 45.22], [-7.94, 0.53, 45.25], [-0.23, 5.49, 43.52], [-7.94, 3.51, 43.52], [-0.23, 2.52, 41.8], [-7.94, 0.54, 41.8], [-0.23, 5.49, 40.08], [-7.94, 3.51, 40.08], [-0.23, 2.52, 38.35], [-7.94, 0.54, 38.35], [-0.23, 5.49, 36.63], [-7.94, 3.51, 36.63], [-0.23, 2.51, 34.91], [-7.94, 0.53, 34.9], [-0.22, 5.49, 33.13], [-7.94, 3.5, 33.17], [-0.38, 2.32, 31.72], [-7.95, 0.49, 31.39]], "largest_force_eV_per_A": 0.022}, "run_times": ["structure search with the learned potential PET-MAD and D3 (110 atoms): 181 s on 16 vCPUs (AMD EPYC).", "r²SCAN+rVV10 potentials and edges of a bulk crystal in our DFT code, 2 runs (2 atoms): 3 to 4 s each on 16 vCPUs (AMD EPYC).", "HSE06 band edges of a bulk crystal in our DFT code, 2 runs (2 atoms): 5 to 6 s each on 16 vCPUs (AMD EPYC).", "r²SCAN+rVV10 relaxation of a slab in our DFT code, 3 runs (44 to 110 atoms): 48 to 194 s each on 16 vCPUs (Intel Xeon).", "r²SCAN+rVV10 single point of a slab in our DFT code, 3 runs (44 to 110 atoms): 30 to 261 s each on 16 vCPUs (Intel Xeon)."]}